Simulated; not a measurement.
{"material": "Pm-3m PrCd(100) on Ia-3 Mg₃P₂(100)", "family": "metals on semiconductors and insulators", "design": {"substrate": "Mg3P2", "film": "PrCd", "fit": 1}, "method": "One abrupt interface between two stoichiometric slabs in vacuum, at 0 K, with the film strained to the substrate. Indices are on the axes of each space group's standard setting. Each crystal was relaxed beforehand in r²SCAN+rVV10 in VASP. The learned potential PET-MAD ranked its faces and endings, and with D3 chose the arrangement, and but for magnetic metals and some other magnets set the film's thinning and inner displacements and each slab's far face, which DFT holds as they are. r²SCAN+rVV10 in our DFT code (PAW, 480 eV, dipole correction) relaxed up to 6 Å on each side of the interface, and the same atoms of each slab alone, for up to three pairs of endings. The values are those of the pair with the highest work of separation less the cost of its two cuts, which is the potential's less what the bare slabs gain in DFT. Band edges are those of the unstrained bulk crystals in HSE06, plus any spin–orbit shift from r²SCAN in VASP, lined up by the atoms' potentials in each slab's middle, and followed to the interface along any field there.", "check_against_measurements": {"summary": "The barriers were compared with published measurements on 249 pairs, whatever face was measured and with a pair's two barriers related by its measured gap, and were 0.45 eV off for electrons and 0.53 for holes (root mean square), with the largest misses on wide gaps. Their differences between two substrates under one metal beat predicting none, though for electrons only narrowly without the gaps of over 5 eV, but those between two metals on one substrate didn't: they were 0.44 eV off against 0.38, though 70% of those measured at 0.2 eV or more had the right sign. The works were compared with those of 62 pairs, mostly from liquid drops on ceramics or glass and then raised by 28% (the median by which the solid metals' calculated surface energies exceed their liquids' measured surface tensions), and were 0.76 J/m² too high on average, most of all on nitrides, SiC and diamond, and their differences were worse than predicting none (1.04 against 0.54 J/m²). The dipole is unchecked. Where two metals' barriers were calculated to differ by 0.65 eV or more, the measured difference was typically a third of that, so a ranking of metals is the calculation's, and may not hold in real contacts. The 25 electron barriers that were calculated at 0.6 eV or less, with 1.5 eV or more for holes, were 0.5 eV too low on average. About a fifth of the library was added after this comparison: most of its magnets, ordered alloys and semimetals, every crystal of over 24 atoms, and those with Pr, Nd or a noble gas. Eleven electron barriers with those metals, seven of them Cr's, were then 0.77 eV off, or 0.43 without Cr on BN, which was 2.2 eV too low. Three more were stopped unfinished.", "properties": {"electron barrier": {"bar": "missed, with an error in a change of substrate of 0.63 eV, against a bar of 0.40 and 1.31 for predicting no change", "least_change_taken_as_resolved": "0.65 eV"}, "hole barrier": {"bar": "missed, with an error in a change of substrate of 0.80 eV, against a bar of 0.40 and 1.71 for predicting no change", "least_change_taken_as_resolved": "0.8 eV"}}, "failed": {"a barrier's change between two metals on one substrate": "an error of 0.44 eV, against a bar of 0.40 and 0.38 for predicting no change", "work of separation": "an error in a change of 1.04 J/m², against a bar of 0.45 and 0.54 for predicting no change"}}, "warnings": ["The 4f electrons of Pr are held in the core, as for a trivalent atom, by pslibrary's PAW files with an added f projector that was set by agreement with VASP.", "Only those faces of Mg₃P₂ that have small cells were tried, so it may have one of lower energy.", "Nothing tests whether the two crystals would react, or whether this interface could be grown. Other faces, endings or oxygen contents can give very different values."], "caution": "Some of these results are doubtful; see the notes after them.", "substrate": {"formula": "Mg3P2", "space_group": "Ia-3", "lattice_lengths_A": [11.969, 11.969, 11.969], "face": "(100)", "cells_in_the_ending": 1, "outer_planes_before_relaxing": "Mg, P₄ at 1.6 Å, Mg₇ at 2.8 Å", "hse06_gap_eV": 2.23, "r2scan_rvv10_gap_without_spin_orbit_coupling_eV": 1.91, "spin_orbit_coupling_included": false, "bare_ionisation_energy_eV": 5.73, "bare_electron_affinity_eV": 3.49}, "film": {"formula": "PrCd", "space_group": "Pm-3m", "lattice_lengths_A": [3.85, 3.85, 3.85], "face": "(100)", "cells_in_the_ending": 1, "outer_planes_before_relaxing": "Pr, Cd at 1.9 Å", "note": "The lattice lengths are the unstrained crystal's, and the bare levels the strained film's.", "bare_work_function_eV": 2.98}, "fit": "10 cells of PrCd(100) on 1 of Mg₃P₂(100), with [03-1] along [001], in 143.2 Å² and 220 atoms; the film is strained by −1.7% and −1.7% in the plane and +3.2% along its normal", "values": {"electron_barrier_eV": 0.62, "hole_barrier_eV": 1.61, "work_of_separation_J_per_m2": 2.02, "shortest_distance_across_A": 2.83, "interface_dipole_eV": -1.13}, "standard_errors": {}, "definitions": {"electron_barrier_eV": "The substrate's conduction edge less the Fermi level.", "hole_barrier_eV": "The Fermi level less the substrate's valence edge.", "work_of_separation_J_per_m2": "The energy to part the interface into two relaxed slabs, with the film still strained.", "shortest_distance_across_A": "The shortest distance between an atom of the substrate and one of the film.", "interface_dipole_eV": "How far joining raises the film's levels against the substrate's, from where a common vacuum level puts them."}, "search": ["the learned potential PET-MAD, with D3's dispersion, relaxed 64 placings of 4 pairs of endings, and has a work of separation of 2.00 J/m² for this one", "Mg₃P₂ ends, before relaxing and in one cell of its face, in Mg, P₄ at 1.6 Å, Mg₇ at 2.8 Å", "PrCd ends, before relaxing and in one cell of its face, in Pr, Cd at 1.9 Å", "the potential has no spin, and was given La in place of Pr"], "other_endings": [], "bonding": "shortest distance across 2.83 Å (Pr–P, the film's atom first); contacts within 1.17 times their covalent radii and 0.7 Å of both atoms' shortest: Pr–P 10.5 per nm² at 2.83–3.46 Å, Pr–Mg 15.4 per nm² at 3.25–3.98 Å", "structure": {"cell_A": [[11.968, 0.0, 0.0], [0.0, 11.968, 0.0], [0.0, 0.0, 50.4]], "symbols": "Mg P P P P Mg Mg Mg Mg Mg Mg Mg Mg Mg Mg Mg P P P P P P P P Mg Mg Mg Mg Mg Mg Mg Mg Mg Mg Mg Mg P P P P P P P P Mg Mg Mg Mg Mg Mg Mg Mg Mg Mg Mg Mg P P P P P P P P Mg Mg Mg Mg Mg Mg Mg Mg Mg Mg Mg Mg P P P P P P P P Mg Mg Mg Mg Mg Mg Mg Mg Mg Mg Mg Mg P P P P P P P P Mg Mg Mg Mg Mg Mg Mg Mg Mg Mg Mg Mg P P P P P P P P Mg Mg Mg Mg Mg Mg Mg Mg Mg Mg Mg Mg P P P P P P P P Mg Mg Mg Mg Mg Mg Mg Mg Mg Mg Mg P P P P Mg Cd Pr Cd Pr Cd Pr Cd Pr Cd Pr Cd Pr Cd Pr Cd Pr Cd Pr Cd Pr Cd Pr Cd Pr Cd Pr Cd Pr Cd Pr Cd Pr Cd Pr Cd Pr Cd Pr Cd Pr Cd Pr Cd Pr Cd Pr Cd Pr Cd Pr Cd Pr Cd Pr Cd Pr Cd Pr Cd Pr", "substrate_atoms": 160, "positions_from_the_learned_potential_A": [[1.86, 1.65, 6.95], [5.6, 8.8, 7.77], [0.47, 3.21, 7.98], [3.03, 0.06, 8.26], [9.02, 6.01, 8.45], [1.65, 10.45, 9.58], [10.52, 4.23, 9.17], [7.5, 7.92, 8.97], [4.38, 1.59, 9.65], [1.7, 4.5, 9.64], [4.5, 7.61, 9.51], [8.96, 11.96, 10.52], [7.69, 4.77, 10.09], [1.21, 1.52, 9.8], [10.26, 7.27, 10.14], [4.98, 10.55, 9.29], [8.84, 9.24, 10.93], [9.14, 2.76, 10.91], [2.97, 2.94, 11.18], [3.02, 9.05, 11.07], [6.16, 0.34, 10.88], [0.04, 5.72, 11.08], [11.81, 11.64, 10.91], [5.93, 6.21, 11.1], [10.77, 1.43, 12.39], [4.61, 4.53, 12.33], [7.15, 10.53, 12.37], [1.4, 7.46, 12.27], [4.36, 1.27, 12.65], [1.68, 10.64, 12.62], [7.7, 7.42, 12.52], [10.22, 4.53, 12.55], [4.54, 7.71, 12.69], [7.48, 1.85, 12.61], [10.49, 10.14, 12.64], [1.43, 4.29, 12.77], [2.99, 5.98, 13.76], [8.98, 0.0, 13.76], [11.69, 2.99, 14.04], [0.28, 8.98, 14.04], [6.27, 8.98, 14.04], [5.7, 2.99, 14.04], [8.98, 5.98, 14.33], [2.99, 0.0, 14.33], [7.42, 4.23, 15.41], [4.55, 10.22, 15.41], [1.44, 1.75, 15.41], [10.53, 7.73, 15.41], [7.73, 10.61, 15.48], [10.22, 1.36, 15.48], [4.23, 4.62, 15.48], [1.75, 7.34, 15.48], [1.36, 10.53, 15.8], [7.34, 7.42, 15.8], [4.62, 1.44, 15.8], [10.61, 4.55, 15.8], [2.99, 2.99, 17.04], [2.99, 8.98, 17.04], [8.98, 8.98, 17.04], [8.98, 2.99, 17.04], [0.0, 6.27, 17.04], [5.98, 11.69, 17.04], [5.98, 5.7, 17.04], [0.0, 0.28, 17.04], [4.62, 7.42, 18.28], [10.61, 10.53, 18.28], [1.36, 4.55, 18.28], [7.34, 1.44, 18.28], [10.22, 7.34, 18.59], [7.73, 4.62, 18.59], [1.75, 1.36, 18.59], [4.23, 10.61, 18.59], [10.53, 1.75, 18.67], [1.44, 7.73, 18.67], [4.55, 4.23, 18.67], [7.42, 10.22, 18.67], [8.98, 0.0, 19.75], [2.99, 5.98, 19.75], [5.7, 8.98, 20.03], [6.27, 2.99, 20.03], [0.28, 2.99, 20.03], [11.69, 8.98, 20.03], [2.99, 0.0, 20.31], [8.98, 5.98, 20.31], [1.44, 10.22, 21.39], [10.53, 4.23, 21.39], [7.42, 7.73, 21.39], [4.55, 1.75, 21.39], [4.23, 7.34, 21.47], [10.22, 10.61, 21.47], [1.75, 4.62, 21.47], [7.73, 1.36, 21.47], [7.34, 4.55, 21.78], [1.36, 1.44, 21.78], [10.61, 7.42, 21.78], [4.62, 10.53, 21.78], [8.98, 8.98, 23.02], [8.98, 2.99, 23.02], [2.99, 2.99, 23.02], [2.99, 8.98, 23.02], [5.98, 0.28, 23.02], [0.0, 5.7, 23.02], [0.0, 11.69, 23.02], [5.98, 6.27, 23.02], [10.61, 1.44, 24.26], [4.62, 4.55, 24.26], [7.34, 10.53, 24.26], [1.36, 7.42, 24.26], [4.23, 1.36, 24.58], [1.75, 10.61, 24.58], [7.73, 7.34, 24.58], [10.22, 4.62, 24.58], [4.55, 7.73, 24.65], [7.42, 1.75, 24.65], [10.53, 10.22, 24.65], [1.44, 4.23, 24.65], [2.99, 5.98, 25.73], [8.98, 0.0, 25.73], [11.69, 2.99, 26.01], [0.28, 8.98, 26.01], [6.27, 8.98, 26.01], [5.7, 2.99, 26.01], [8.98, 5.98, 26.3], [2.99, 0.0, 26.3], [7.42, 4.25, 27.3], [4.56, 10.25, 27.37], [1.43, 1.7, 27.49], [10.5, 7.75, 27.37], [7.64, 10.7, 27.45], [10.29, 1.24, 27.44], [4.23, 4.62, 27.44], [1.71, 7.3, 27.41], [1.42, 10.52, 27.81], [7.28, 7.4, 27.67], [4.6, 1.44, 27.73], [10.65, 4.62, 27.68], [3.04, 2.95, 28.97], [3.17, 8.82, 28.9], [8.86, 8.98, 28.87], [9.04, 2.98, 28.79], [11.86, 6.38, 29.1], [5.88, 11.77, 29.19], [6.06, 5.67, 29.03], [11.95, 0.22, 29.15], [4.72, 7.23, 30.52], [10.66, 10.19, 30.03], [1.44, 4.57, 29.83], [7.54, 1.52, 30.09], [8.24, 7.5, 30.91], [8.05, 4.6, 30.44], [4.26, 10.22, 30.74], [11.04, 2.6, 30.28], [1.52, 7.84, 30.41], [4.66, 4.04, 30.46], [7.41, 10.25, 30.55], [8.98, 0.03, 31.6], [2.69, 5.67, 31.78], [6.52, 3.13, 32.02], [0.2, 9.14, 32.15], [11.61, 0.3, 31.83], [6.72, 3.04, 43.45], [7.91, 5.43, 41.51], [6.72, 3.05, 39.46], [7.91, 5.25, 37.37], [6.72, 2.76, 35.56], [7.68, 5.65, 33.61], [7.92, 11.42, 43.45], [9.11, 1.84, 41.51], [7.92, 11.42, 39.46], [9.36, 1.88, 37.32], [7.73, 11.61, 35.49], [9.2, 2.33, 33.33], [9.11, 7.83, 43.45], [10.31, 10.22, 41.51], [9.11, 7.83, 39.46], [10.32, 10.36, 37.36], [9.38, 7.59, 35.48], [9.69, 9.95, 33.45], [3.13, 1.84, 43.45], [4.32, 4.23, 41.51], [3.13, 1.85, 39.46], [4.12, 4.23, 37.44], [3.42, 1.58, 35.2], [4.47, 4.36, 33.84], [4.33, 10.22, 43.45], [5.52, 0.64, 41.51], [4.33, 10.23, 39.46], [5.51, 0.7, 37.59], [4.48, 10.54, 35.59], [5.94, 0.36, 32.86], [5.52, 6.63, 43.45], [6.72, 9.02, 41.51], [5.52, 6.64, 39.46], [6.94, 9.02, 37.4], [5.43, 6.68, 35.82], [6.16, 8.84, 33.53], [11.51, 0.65, 43.45], [0.73, 3.04, 41.51], [11.51, 0.65, 39.46], [0.79, 2.89, 37.2], [11.59, 0.66, 34.94], [1.26, 3.16, 33.1], [0.74, 9.02, 43.45], [1.93, 11.42, 41.51], [0.74, 9.03, 39.46], [1.75, 11.36, 37.35], [0.33, 8.67, 35.27], [2.12, 11.04, 33.55], [1.93, 5.43, 43.45], [3.13, 7.83, 41.51], [1.93, 5.44, 39.46], [3.05, 8.04, 37.35], [1.63, 5.6, 35.39], [2.99, 8.04, 33.49], [10.31, 4.24, 43.45], [11.5, 6.63, 41.51], [10.31, 4.24, 39.46], [11.5, 6.6, 37.6], [10.61, 4.59, 35.15], [11.31, 6.14, 32.16]], "relaxed_positions_A": [[1.86, 1.65, 6.95], [5.6, 8.8, 7.77], [0.47, 3.21, 7.98], [3.03, 0.06, 8.26], [9.02, 6.01, 8.45], [1.65, 10.45, 9.58], [10.52, 4.23, 9.17], [7.5, 7.92, 8.97], [4.38, 1.59, 9.65], [1.7, 4.5, 9.64], [4.5, 7.61, 9.51], [8.96, 11.96, 10.52], [7.69, 4.77, 10.09], [1.21, 1.52, 9.8], [10.26, 7.27, 10.14], [4.98, 10.55, 9.29], [8.84, 9.24, 10.93], [9.14, 2.76, 10.91], [2.97, 2.94, 11.18], [3.02, 9.05, 11.07], [6.16, 0.34, 10.88], [0.04, 5.72, 11.08], [11.81, 11.64, 10.91], [5.93, 6.21, 11.1], [10.77, 1.43, 12.39], [4.61, 4.53, 12.33], [7.15, 10.53, 12.37], [1.4, 7.46, 12.27], [4.36, 1.27, 12.65], [1.68, 10.64, 12.62], [7.7, 7.42, 12.52], [10.22, 4.53, 12.55], [4.54, 7.71, 12.69], [7.48, 1.85, 12.61], [10.49, 10.14, 12.64], [1.43, 4.29, 12.77], [2.99, 5.98, 13.76], [8.98, 0.0, 13.76], [11.69, 2.99, 14.04], [0.28, 8.98, 14.04], [6.27, 8.98, 14.04], [5.7, 2.99, 14.04], [8.98, 5.98, 14.33], [2.99, 0.0, 14.33], [7.42, 4.23, 15.41], [4.55, 10.22, 15.41], [1.44, 1.75, 15.41], [10.53, 7.73, 15.41], [7.73, 10.61, 15.48], [10.22, 1.36, 15.48], [4.23, 4.62, 15.48], [1.75, 7.34, 15.48], [1.36, 10.53, 15.8], [7.34, 7.42, 15.8], [4.62, 1.44, 15.8], [10.61, 4.55, 15.8], [2.99, 2.99, 17.04], [2.99, 8.98, 17.04], [8.98, 8.98, 17.04], [8.98, 2.99, 17.04], [0.0, 6.27, 17.04], [5.98, 11.69, 17.04], [5.98, 5.7, 17.04], [0.0, 0.28, 17.04], [4.62, 7.42, 18.28], [10.61, 10.53, 18.28], [1.36, 4.55, 18.28], [7.34, 1.44, 18.28], [10.22, 7.34, 18.59], [7.73, 4.62, 18.59], [1.75, 1.36, 18.59], [4.23, 10.61, 18.59], [10.53, 1.75, 18.67], [1.44, 7.73, 18.67], [4.55, 4.23, 18.67], [7.42, 10.22, 18.67], [8.98, 0.0, 19.75], [2.99, 5.98, 19.75], [5.7, 8.98, 20.03], [6.27, 2.99, 20.03], [0.28, 2.99, 20.03], [11.69, 8.98, 20.03], [2.99, 0.0, 20.31], [8.98, 5.98, 20.31], [1.44, 10.22, 21.39], [10.53, 4.23, 21.39], [7.42, 7.73, 21.39], [4.55, 1.75, 21.39], [4.23, 7.34, 21.47], [10.22, 10.61, 21.47], [1.75, 4.62, 21.47], [7.73, 1.36, 21.47], [7.34, 4.55, 21.78], [1.36, 1.44, 21.78], [10.61, 7.42, 21.78], [4.62, 10.53, 21.78], [8.98, 8.98, 23.02], [8.98, 2.99, 23.02], [2.99, 2.99, 23.02], [2.99, 8.98, 23.02], [5.98, 0.28, 23.02], [0.0, 5.7, 23.02], [0.0, 11.69, 23.02], [5.98, 6.27, 23.02], [10.61, 1.44, 24.26], [4.62, 4.55, 24.26], [7.34, 10.53, 24.26], [1.36, 7.42, 24.26], [4.23, 1.36, 24.58], [1.75, 10.61, 24.58], [7.73, 7.34, 24.58], [10.22, 4.62, 24.58], [4.55, 7.73, 24.65], [7.42, 1.75, 24.65], [10.53, 10.22, 24.65], [1.44, 4.23, 24.65], [2.99, 5.98, 25.73], [8.98, 0.0, 25.73], [11.69, 2.99, 26.01], [0.28, 8.98, 26.01], [6.27, 8.98, 26.01], [5.7, 2.99, 26.01], [8.98, 5.98, 26.3], [2.99, 0.0, 26.3], [7.41, 4.25, 27.37], [4.53, 10.2, 27.4], [1.42, 1.7, 27.49], [10.53, 7.74, 27.42], [7.69, 10.67, 27.46], [10.24, 1.32, 27.5], [4.15, 4.59, 27.43], [1.75, 7.3, 27.45], [1.42, 10.48, 27.82], [7.33, 7.44, 27.74], [4.58, 1.45, 27.75], [10.65, 4.58, 27.65], [3.01, 2.97, 28.99], [3.07, 8.86, 28.99], [8.98, 9.01, 28.96], [9.12, 3.1, 29.1], [11.86, 6.25, 29.11], [5.91, 11.77, 29.12], [5.85, 5.79, 28.93], [11.96, 0.18, 29.0], [5.71, 7.32, 31.01], [10.69, 10.43, 30.24], [1.34, 4.4, 30.08], [7.47, 1.54, 30.17], [8.95, 7.56, 31.08], [7.6, 4.78, 30.4], [4.28, 10.32, 30.69], [10.45, 4.67, 30.92], [1.49, 7.65, 30.48], [4.49, 4.23, 30.5], [7.36, 10.21, 30.51], [8.8, -0.05, 31.71], [2.48, 5.65, 32.01], [6.44, 3.26, 32.09], [0.45, 9.31, 32.19], [11.05, 1.66, 30.77], [6.73, 3.28, 43.33], [7.92, 5.67, 41.39], [6.73, 3.29, 39.34], [7.86, 5.63, 37.39], [6.75, 3.09, 35.6], [7.89, 5.73, 33.55], [7.92, 11.66, 43.33], [9.12, 2.08, 41.39], [7.92, 11.67, 39.34], [9.24, 2.09, 37.39], [7.83, 11.86, 35.52], [9.1, 2.25, 33.41], [9.12, 8.07, 43.33], [10.31, 10.46, 41.39], [9.12, 8.07, 39.34], [10.3, 10.49, 37.39], [9.24, 7.93, 35.48], [10.22, 10.43, 33.66], [3.14, 2.08, 43.33], [4.33, 4.48, 41.39], [3.14, 2.09, 39.34], [4.31, 4.43, 37.44], [3.24, 1.82, 35.16], [4.38, 4.45, 33.8], [4.33, 10.46, 43.33], [5.53, 0.88, 41.39], [4.33, 10.47, 39.34], [5.45, 0.87, 37.42], [4.19, 10.63, 35.34], [5.65, 0.59, 32.98], [5.53, 6.87, 43.33], [6.72, 9.26, 41.39], [5.53, 6.88, 39.34], [6.76, 9.29, 37.35], [5.44, 6.92, 35.51], [6.71, 9.23, 33.65], [11.51, 0.89, 43.33], [0.74, 3.28, 41.39], [11.52, 0.89, 39.34], [0.83, 3.27, 37.31], [11.58, 0.92, 35.26], [0.78, 3.4, 33.47], [0.74, 9.26, 43.33], [1.94, 11.66, 41.39], [0.74, 9.27, 39.34], [1.87, 11.68, 37.32], [0.79, 9.25, 35.49], [1.8, 11.75, 33.05], [1.94, 5.67, 43.33], [3.13, 8.07, 41.39], [1.94, 5.68, 39.34], [3.19, 8.14, 37.41], [1.94, 5.82, 35.62], [3.14, 8.19, 33.34], [10.32, 4.48, 43.33], [11.51, 6.87, 41.39], [10.32, 4.48, 39.34], [11.5, 6.91, 37.45], [10.34, 4.57, 35.5], [11.61, 6.77, 33.34]], "largest_force_eV_per_A": 0.076}, "notes_on_the_results": {"known_limit": "An outer plane is only partly filled on Mg₃P₂(100) (which keeps Mg of a plane of Mg₈). Such a face's bare levels may be far from a real surface's, and so may the line-up where the crystals hardly bond. The crystals have begun to react or mix, which the values include, where atoms have lost at least half of their shortest bonds to their own crystal and are bonded to the other: 2 Mg of Mg₃P₂ (from P to Pr) and 1 P of Mg₃P₂ (from Mg to Pr). Against measurements of liquid metals on crystals with a gap, this method's works of separation did worse than predicting no change. They are those of ideal, clean faces, and can be many times the measured ones, above all on diamond, SiC and nitrides.", "warnings": ["The joined cell has rearranged, moving an atom of Mg in Mg₃P₂ by 4.1 Å, and another search could end elsewhere.", "Alone, the slab of Mg₃P₂ has rearranged, moving an atom of Mg by 2.1 Å. Its bare levels are that slab's, and the work is measured against it."]}, "run_times": ["structure search with the learned potential PET-MAD and D3 (220 atoms): 1,149 s on 16 vCPUs (AMD EPYC).", "r²SCAN+rVV10 potentials and edges of a bulk crystal in our DFT code (40 atoms): 16 s on 16 vCPUs (Intel Xeon).", "HSE06 band edges of a bulk crystal in our DFT code (40 atoms): 53 s on 16 vCPUs (Intel Xeon).", "r²SCAN+rVV10 relaxation of a slab in our DFT code, 2 runs (160 to 220 atoms): 480 to 3,330 s each on 16 vCPUs (AMD EPYC, Intel Xeon).", "r²SCAN+rVV10 single point of a slab in our DFT code (220 atoms): 581 s on 60 vCPUs (Intel Xeon).", "r²SCAN+rVV10 single point of a slab in our DFT code (160 atoms): 562 s on 16 vCPUs (Intel Xeon).", "r²SCAN+rVV10 relaxation of a slab in our DFT code (60 atoms): 292 s on 16 vCPUs (AMD EPYC).", "r²SCAN+rVV10 single point of a slab in our DFT code (60 atoms): 2,473 s on 16 vCPUs (Intel Xeon)."]}